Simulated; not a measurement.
{"formula": "Ni5GeTe2", "space_group": "I4/mmm", "property": "Bader charges", "method": {"name": "r²SCAN+rVV10, with Bader's analysis of the density", "program": "our DFT code", "known_error": "In our tests on over 100 crystals, our DFT code's and VASP's mean charges of an element differed by 0.01 e in the median, and by about 0.3 e at most, in perchlorates, where our DFT code's match a calculation with all the electrons."}, "notes": ["A Bader charge is not an oxidation state: in a salt it's usually smaller, and in an alloy it also counts how the atoms share the space.", "Our own script averages the atoms' charges, and gives any maximum of the density on a bond between two like atoms of a non-metal or metalloid to those atoms.", "Electrons between the atoms, as in an electride, count as an atom's unless the density has a maximum there.", "The values leave out spin–orbit coupling."], "caution": "The crystal's structure or ground state is in some doubt; see the notes after the results.", "structure": {"cell": {"a": 3.64, "c": 19.217}, "sites": [["Ni", "2a", 0, 0, 0], ["Ni", "8g", 0, 0.5, 0.0868], ["Ge", "2b", 0, 0, 0.5], ["Te", "4e", 0, 0, 0.175]], "relaxed_in": "r²SCAN+rVV10", "starting_structure": "a guess, made by putting other elements into another crystal's structure, and relaxing or resizing it with learned potentials"}, "values": {"mean_charges_e": {"Ni": -0.03, "Ge": 0.2, "Te": -0.04}, "mean_basin_volumes_Å3": {"Ni": 11.3, "Ge": 12.5, "Te": 29.1}}, "ground_state": {"method": "r²SCAN+rVV10", "program": "our DFT code", "energy_above_hull_meV_per_atom": 0, "magnetic_order": "antiferromagnetic", "kind_of_order_is_decided_in_this_method": false}, "notes_on_the_results": {"notes": ["The remaining notes are on the crystal's structure and ground state.", "The magnetic order is undecided, since the lowest states are too close to rank with confidence. Only some starts reach its moments, and DFT often gives such a metal moments that the real one lacks, so this one's may not be real.", "The moments vanish in a run with spin–orbit coupling, so the magnetic order that is given may exist only without it."]}, "run_times": {"this_property": ["Our DFT code, r²SCAN+rVV10 single point with Bader charges (8 atoms, 675 k-points, spin-polarised): 41 s on 16 vCPUs (AMD EPYC)."]}}